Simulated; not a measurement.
{"formula": "Ca2As2O7", "space_group": "P-1", "property": "effective masses", "method": {"name": "r²SCAN without spin–orbit coupling or phonons, as the bare bands' conductivity masses, averaged over each edge's carriers at 300 K", "program": "The DFT code and BoltzTraP2 26.3.1", "known_error": "We have no test on bands as narrow as its holes', whose masses depend strongly on the functional, and whose real carriers often hop as small polarons, while in our tests the electrons' masses of 12 semiconductors were 8% off HSE06's."}, "notes": ["A carrier's mass is the harmonic mean over directions.", "The distance to the next band is the least at one k-point, among the states within 0.1 eV of the edge.", "Coordinates of k are in the reciprocal axes of the conventional cell.", "The remaining notes are on the crystal's structure and ground state.", "The gap in r²SCAN is typically 20 to 30% too narrow, by our tests."], "values": {"electron_mass_mₑ": 0.5, "electron_masses_by_direction_mₑ": {"at 15° from the normal to the bc plane": 0.44, "at 6° from c": 0.5, "at 15° from b": 0.57}, "electron_density_of_states_mass_mₑ": 0.49, "effective_density_of_conduction_states_at_300_K_per_cm3": 8.6e+18, "conduction_bottom_at": "Γ", "distance_to_the_next_conduction_band_eV": 1.56, "hole_mass_mₑ": 6.6, "hole_masses_by_direction_mₑ": {"at 13° from the normal to the ab plane": 3.4, "at 14° from a": 7.4, "at 5° from the normal to the ac plane": 40}, "hole_density_of_states_mass_mₑ": 9.1, "effective_density_of_valence_states_at_300_K_per_cm3": 6.9e+20, "valence_top_at": "near k = (−0.11, 0.18, 0.39)", "distance_to_the_next_valence_band_eV": 0.1}, "structure": {"cell": {"a": 6.636, "b": 6.97, "c": 6.996, "alpha": 85.73, "beta": 63.06, "gamma": 82.4}, "sites": [["Ca", "2i", 0.2352, 0.4444, 0.241], ["Ca", "2i", 0.2445, 0.8441, 0.8423], ["As", "2i", 0.2319, 0.9373, 0.3537], ["As", "2i", 0.2975, 0.3376, 0.7416], ["O", "2i", 0.05, 0.9134, 0.6272], ["O", "2i", 0.1475, 0.1819, 0.9319], ["O", "2i", 0.16, 0.4487, 0.6063], ["O", "2i", 0.2495, 0.7773, 0.1807], ["O", "2i", 0.3603, 0.5085, 0.8614], ["O", "2i", 0.3781, 0.1281, 0.2586], ["O", "2i", 0.4539, 0.7911, 0.4351]], "relaxed_in": "r²SCAN", "starting_structure": "a guess, made by putting other elements into another crystal's structure, and relaxing or resizing it with learned potentials"}, "ground_state": {"method": "r²SCAN", "program": "dft", "energy_above_hull_meV_per_atom": 0, "magnetic_order": "none"}, "run_times": {"this_property": ["r²SCAN single point with band energies, 5 runs (22 atoms, 36 k-points): from 13 s (bands at 195 k-points) to 26 s (bands at 320 k-points) on 16 vCPUs (AMD EPYC), summing to 1.8 min.", "r²SCAN single point with band energies (22 atoms, 36 k-points, bands at 1 k-point): 15 s on 4 vCPUs (AMD EPYC).", "BoltzTraP2, band interpolation and Boltzmann transport (22 atoms, 6 bands, 566 irreducible k-points): 11 s on 4 vCPUs (AMD EPYC).", "Together these used 30 vCPU-minutes."]}}